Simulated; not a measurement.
{"formula": "Ca5GeBi2", "space_group": "Pnma", "property": "band gap", "method": {"name": "HSE06, without phonons or spin–orbit coupling, but for the values that name the coupling", "program": "dft", "known_error": "In our tests on 56 compounds of Tl, Pb or Bi, HSE06 without spin–orbit coupling missed the measured gap by 0.5 eV on average, and was usually too wide."}, "notes": ["HSE06's band edges were sought on its k-mesh, at points where the ground state's bands lie at or near their edges, and where its own levels pointed to a narrower gap. So a place that symmetry doesn't fix is usually taken from those bands, and is only rough.", "The change that spin–orbit coupling makes to the gap is from HSE06 made self-consistent with it.", "In our tests on 16 gaps under 4 eV, HSE06 with the coupling was 0.2 eV narrower than measured on average, and it can be 1 eV narrower in an ionic crystal.", "Coordinates of k are in the reciprocal axes of the conventional cell."], "caution": "The crystal's structure or ground state is in some doubt; see the notes after the results.", "structure": {"cell": {"a": 12.943, "b": 9.47, "c": 8.077}, "sites": [["Ca", "4c", 0.0005, 0.25, 0.0554], ["Ca", "4c", 0.1925, 0.25, 0.6516], ["Ca", "4c", 0.2854, 0.25, 0.176], ["Ca", "8d", 0.0802, 0.526, 0.3321], ["Ge", "4c", 0.0061, 0.25, 0.4462], ["Bi", "8d", 0.1691, 0.0054, 0.9507]], "relaxed_in": "r²SCAN+rVV10", "starting_structure": "a guess, made by putting other elements into another crystal's structure, and relaxing or resizing it with learned potentials"}, "values": {"band_gap_eV": 0.58, "gap_type": "indirect, but nearly direct", "valence_top_at": "Γ", "conduction_bottom_at": "near k = (0, 0, 0.07)", "least_direct_gap_eV": 0.59, "least_direct_gap_at": "near k = (0, 0, 0.07)", "band_gap_with_spin_orbit_eV": 0.4, "least_direct_gap_with_spin_orbit_eV": 0.42}, "ground_state": {"method": "r²SCAN+rVV10", "program": "dft", "energy_above_hull_meV_per_atom": 0, "band_gap_eV": 0.48, "band_gap_with_spin_orbit_eV": 0.33, "magnetic_order": "none"}, "notes_on_the_results": {"notes": ["At their nearest, the two edges' k-points lie 0.06 Å⁻¹ apart.", "The coupling changes the ground state's gap by at most a third, and on average narrows its direct gaps by under a third of the least one, so the bands are taken not to be inverted by it.", "The remaining notes are on the crystal's structure and ground state.", "The ground state's band edges weren't searched for again with spin–orbit coupling, so its gap with that may be too wide."]}, "run_times": {"this_property": ["HSE06 single point with band energies, 2 runs (32 atoms): 42 s (8 k-points, bands at 4 k-points) and 48 s (12 k-points, bands at 6 k-points) on 32 vCPUs (AMD EPYC).", "HSE06+SOC single point with band energies (32 atoms, 12 k-points, bands at 1 k-point): 4.0 min on 32 vCPUs (AMD EPYC).", "Together these used 2.9 vCPU-hours."]}}